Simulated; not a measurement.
{"formula": "CsRbTiTe3", "space_group": "C2/m", "property": "Bader charges", "method": {"name": "r²SCAN+rVV10, with Bader's analysis of the density", "program": "our DFT code", "known_error": "In our tests on over 100 crystals, our DFT code's and VASP's mean charges of an element differed by 0.01 e in the median, and by about 0.3 e at most, in perchlorates, where our DFT code's match a calculation with all the electrons."}, "notes": ["A Bader charge is not an oxidation state: in a salt it's usually smaller, and in an alloy it also counts how the atoms share the space.", "Our own script averages the atoms' charges, and gives any maximum of the density on a bond between two like atoms of a non-metal or metalloid to those atoms.", "The values leave out spin–orbit coupling.", "The remaining notes are on the crystal's structure and ground state.", "Without spin–orbit coupling, a narrow gap in r²SCAN+rVV10 of a compound of Sb, Te, Hg or Tl can be too wide as well as too narrow."], "structure": {"cell": {"a": 14.81, "b": 7.736, "c": 10.811, "beta": 123.57}, "sites": [["Cs", "4i", 0.1954, 0, 0.8273], ["Rb", "4i", 0.41, 0, 0.6358], ["Ti", "4i", 0.1177, 0, 0.1833], ["Te", "4g", 0, 0.2579, 0], ["Te", "4i", 0.1145, 0, 0.4161], ["Te", "4i", 0.3105, 0, 0.2439]], "relaxed_in": "r²SCAN+rVV10", "starting_structure": "a guess, made by putting other elements into another crystal's structure, and relaxing or resizing it with learned potentials"}, "values": {"mean_charges_e": {"Cs": 0.79, "Rb": 0.8, "Ti": 1.49, "Te": -1.03}, "mean_basin_volumes_Å3": {"Cs": 42.1, "Rb": 30.8, "Ti": 12.7, "Te": 57.4}}, "ground_state": {"method": "r²SCAN+rVV10", "program": "our DFT code", "energy_above_hull_meV_per_atom": 18, "magnetic_order": "none"}, "run_times": {"this_property": ["Our DFT code, r²SCAN+rVV10 single point with Bader charges (12 atoms, 100 k-points): 26 s on 16 vCPUs (Intel Xeon)."]}}